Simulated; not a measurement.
{"material": "P-3m1 GeSb₄Te₇(0001) on Ia-3 Pr₂O₃(110)", "family": "junctions of semiconductors and insulators", "design": {"substrate": "Pr2O3 Ia-3", "film": "GeSb4Te7", "fit": 1}, "method": "Our DFT code. r²SCAN+rVV10 with PAW at 480 eV and a dipole correction, on two stoichiometric slabs that meet at one interface, in vacuum. A metal's slab is about 12 Å thick, and another's about 18 to 22 Å, or less in the densest crystals. The learned potential PET-MAD, with D3, thins the strained film, relaxes each slab's far face, and searches the placings of a few stored endings. It moves a magnetic metal, and some other magnets, only as a whole, and those thin as a usual metal does. For up to three pairs of endings, DFT then relaxes up to 6 Å on each side of the interface, with the rest of the film rigid, and the same atoms of each slab alone. The values are those of the pair with the highest work of separation less the cost of its two cuts, which is the potential's less what the bare slabs gain in DFT. Band edges are the unstrained bulk crystals' in HSE06, plus spin–orbit shifts from r²SCAN in VASP where an element is as heavy as Cu (in a magnet, only with Se, Br, Te or I). They are lined up by the atoms' potentials in each slab's middle, and followed to the interface along any field there. Where a metal's carriers enter r²SCAN's own bands, they are read just behind the relaxed atoms. The crystals were relaxed once beforehand in VASP's r²SCAN+rVV10, and PET-MAD ranked their faces.", "check_against_measurements": {"summary": "The valence offsets were compared with published measurements on 103 pairs, whatever face was measured, and the conduction offsets on 40, many of them derived from measured gaps. They were 0.91 and 0.93 eV off (root mean square). Half of the valence offsets were within 0.38 eV, but 19 missed by over 1 eV, and the worst by 3.9 eV. Sorted afterwards, those with a face that is said to be made neutral by a partly filled plane, or with a warning of a field, did no better than predicting no change, and those with a gap of over 6 eV were about 1.2 eV off. The work and the dipole are unchecked. About a fifth of the library was added after this comparison: most of its magnets, ordered alloys and semimetals, every crystal of over 24 atoms, and those with Pr, Nd or a noble gas.", "properties": {"valence offset": {"bar": "missed, with a mean error in a change of 0.92 eV, against a bar of 0.35 and 1.76 for predicting no change", "least_change_taken_as_resolved": "0.95 eV"}, "conduction offset": {"bar": "missed, with a mean error in a change of 0.70 eV, against a bar of 0.35 and 1.42 for predicting no change", "least_change_taken_as_resolved": "0.95 eV"}}}, "no_result": "The band edges of bulk GeSb₄Te₇ couldn't be calculated, so no DFT was run on the interface. The electrons did not reach self-consistency.", "run_times": ["r²SCAN+rVV10 potentials and edges of a bulk crystal in our DFT code, 2 runs (12 to 40 atoms): 12 to 17 s each on 16 vCPUs (AMD EPYC).", "HSE06 band edges of a bulk crystal in our DFT code (40 atoms): 119 s on 60 vCPUs (AMD EPYC).", "HSE06 band edges of a bulk crystal in our DFT code (12 atoms): 36 s on 16 vCPUs (AMD EPYC).", "structure search with the learned potential PET-MAD and D3 (332 atoms): 1,216 s on 16 vCPUs (AMD EPYC)."]}